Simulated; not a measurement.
{"formula": "Sr3Pd20Ge6", "space_group": "Fm-3m", "property": "Bader charges", "method": {"name": "r²SCAN, with Bader's analysis of the density", "program": "our DFT code", "known_error": "In our tests on over 100 crystals, our DFT code's and VASP's mean charges of an element differed by 0.01 e in the median, and by about 0.3 e at most, in perchlorates, where our DFT code's match a calculation with all the electrons."}, "notes": ["Sites are numbered by element in the order of the structure's list, and are given only where an element's atoms differ by 0.05 e or more.", "A Bader charge is not an oxidation state: in a salt it's usually smaller, and in an alloy it also counts how the atoms share the space.", "Our own script averages the atoms' charges, and gives any maximum of the density on a bond between two like atoms of a non-metal or metalloid to those atoms.", "Electrons between the atoms, as in an electride, count as an atom's unless the density has a maximum there."], "structure": {"cell": {"a": 12.544}, "sites": [["Sr", "4a", 0, 0, 0], ["Sr", "8c", 0.25, 0.25, 0.25], ["Pd", "32f", 0.3858, 0.3858, 0.3858], ["Pd", "48h", 0, 0.1745, 0.1745], ["Ge", "24e", 0.2674, 0, 0]], "relaxed_in": "r²SCAN", "starting_structure": "a guess, made by putting other elements into another crystal's structure, and relaxing or resizing it with learned potentials"}, "values": {"mean_charges_e": {"Sr": 1.38, "Pd": -0.33, "Ge": 0.41}, "charges_of_unlike_sites_e": {"Pd1": -0.28, "Pd2": -0.36}, "mean_basin_volumes_Å3": {"Sr": 16.5, "Pd": 18.4, "Ge": 12.5}}, "ground_state": {"method": "r²SCAN", "program": "our DFT code", "energy_above_hull_meV_per_atom": 0, "magnetic_order": "none"}, "run_times": {"this_property": ["Our DFT code, r²SCAN single point with Bader charges (29 atoms, 6×6×6 k-mesh): 45 s on 16 vCPUs (Intel Xeon)."]}}